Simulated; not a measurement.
{"property": "how strain changes a point defect's energies", "host": "α-Al2O3", "formula": "Al2O3", "defect": "F on a site of O", "symbol": "F_O", "method": "Plane-wave PAW DFT, in a supercell of 190 sites with one k-point away from Γ, Gaussian smearing of 0.01 eV and no symmetry, at 0 K and without vibrations, dispersion or spin–orbit coupling. Each charge starts from its own lowest site, structure and spin, which a search of many sites, rebonded shapes and random moves had found in r²SCAN and HSE06, without strain and with an older build. HSE06 relaxed the atoms to 0.005 eV/Å without strain, and to 0.01 at each strain of the series. DD-r²SCAN and r²SCAN each moved the atoms again, without strain. Each method has its own lattice and elastic constants, and its cutoff's middle is 510 eV in HSE06, 570 eV in DD-r²SCAN and 570 eV in r²SCAN. DD-r²SCAN is a dielectric-dependent global hybrid on r²SCAN, whose 32.2% of exact exchange is the inverse of r²SCAN's optical permittivity. G₀W₀ gives only the slope of the host's gap, on r²SCAN's orbitals and lattice and among 4×4×4 k-points. Each relaxed cell was searched for lower electronic states. A strained one starts from the unstrained structure and magnetic order, so another form may come lower under strain. Dipoles come from the stress less the perfect supercell's, averaged over the defect's own symmetry. Charged formation energies have Kumagai and Oba's correction, with r²SCAN's static permittivity and its slope in the strain. Their dipoles take the band edge's own slope, in place of the program's estimated offset.", "known_error": "Against measurements, and as a share of their mean size, HSE06 missed the volumes of 12 dopants in Si, Ge, GaAs and diamond by 20% on average, the pressure shifts of 16 levels in Si, Ge, GaAs and InP by 19%, and the traceless dipoles of 6 defects in Si and diamond by 26%, with every clear sign right. Most of those levels' shifts are largely the band's own. No other host was checked, and so no oxide or nitride.", "definitions": "Strain and stress are positive in tension. The conventional cell's a lies along x and its b in the plane of x and y, and tensors are listed as xx, yy, zz, yz, xz and xy. The elastic dipole is minus the formation energy's slope in the strain, with the atoms' chemical potentials fixed. The relaxation volume is that energy's slope in the pressure, where 1 Å³ is 6.24 meV/GPa. It's the crystal's change of volume at a fixed number of sites. An atom's listed neighbours are only its nearest, and may leave out bonds that are over about a tenth longer. A charged defect's values depend on where its electrons go, and have the Fermi level tied to the valence band's top unless they name the conduction band. Where a strain splits either edge, dipoles and slopes take its mean, while the series takes the highest valence state and the lowest conduction one. Under biaxial strain the crystal is a film on the named plane with a free face, and under uniaxial stress a bar along the named direction with free sides, both by linear elasticity. Slopes are for the printed orientation under each equivalent plane or direction. The series takes at each sign the one that lowers the energy most, as if the defect could turn. Each charge is oriented and turned by itself, so the difference of two charges' printed slopes needn't be a level's. The values hold only for the printed form and its copies under the host's symmetry. Any form on an unlike site or along an unlike bond wasn't strained, though it can lie close in energy and have slopes of the other sign.", "notes": [], "host_crystal": {"space_group": "R-3c", "a_b_c_Å": {"HSE06": [4.753, 4.753, 12.98], "DD-r²SCAN": [4.719, 4.719, 12.89], "r²SCAN": [4.759, 4.759, 12.996]}, "volume_per_atom_Å3": {"HSE06": 8.46, "DD-r²SCAN": 8.29, "r²SCAN": 8.5}, "bulk_modulus_GPa": {"HSE06": 258, "DD-r²SCAN": 277, "r²SCAN": 255}, "elastic_constants_in_HSE06_GPa": {"C11": 500, "C12": 166, "C13": 121, "C14": 21, "C24": -21, "C33": 503, "C44": 150, "C56": 21, "C66": 167}, "band_gap_eV": {"HSE06": 8.17, "DD-r²SCAN": 10.51, "r²SCAN": 7.15}, "gap_under_pressure_meV_per_GPa": {"HSE06": 51.3, "DD-r²SCAN": 50.2, "r²SCAN": 49.6, "G₀W₀": 56.8}, "dipole_to_add_per_unit_charge_for_the_conduction_band_in_HSE06_eV": [17.6, 17.6, 5.3, 0.0, 0.0, 0.0]}, "states": [{"charge": 1, "net_spin_μB": 0, "structure_in_HSE06": {"point_group_within_0.1_Å": "2", "in_words": "One F has 2 Al at 1.94 Å and 2 Al at 2.18 Å, and lies on a site of O, which in the perfect crystal has 4 neighbours at a mean 1.91 Å.", "nearest_atoms_Å": ["F 0.00 0.00 0.00", "Al -1.70 -0.02 0.93", "Al 0.83 -1.48 -0.93", "Al 0.84 1.44 -1.40", "Al 0.83 1.45 1.40"]}, "Bader_charges_and_volumes_in_HSE06": "F -0.95 e and 10.6 Å³; the perfect host's Al +2.59 e and 3.1 Å³; the perfect host's O -1.72 e and 12.0 Å³", "elastic_dipole_eV": {"HSE06": [-1.0, 0.5, 8.0, 0.8, -1.3, 1.3], "DD-r²SCAN": [-1.2, 0.3, 8.0, 0.8, -1.3, 1.3], "r²SCAN": [-1.0, 0.5, 8.1, 0.7, -1.3, 1.3]}, "relaxation_volume_Å3": {"HSE06": 1.7, "DD-r²SCAN": 1.5, "r²SCAN": 1.7}, "relaxation_volume_with_the_Fermi_level_at_the_conduction_band_Å3": {"HSE06": 9.9, "DD-r²SCAN": 9.5, "r²SCAN": 9.7}, "slopes_of_the_formation_energy": {"meV_per_%_of_biaxial_strain": {"(0 0 1)": {"HSE06": 43, "DD-r²SCAN": 48, "r²SCAN": 43}}, "meV_per_%_of_strain_under_uniaxial_stress": {"[1 0 0], [0 1 0]": {"HSE06": 26, "DD-r²SCAN": 28, "r²SCAN": 26}, "[1 1 0]": {"HSE06": -7, "DD-r²SCAN": -6, "r²SCAN": -7}}}}, {"charge": -1, "net_spin_μB": 0, "structure_in_HSE06": {"point_group_within_0.1_Å": "1", "in_words": "One F lies between the sites, with 1 Al at 1.73 Å and 1 Al at 1.91 Å. A site of O, which in the perfect crystal has 4 neighbours at a mean 1.91 Å, is empty, with 1 Al at 1.46 Å and 3 Al at 1.88 to 2.04 Å from its middle. The host's other largest moves are Al by 0.46 Å.", "nearest_atoms_Å": ["F 0.34 0.35 0.30", "Al 0.33 -1.56 0.20", "Al 0.68 1.16 -1.20", "Al -1.72 -0.43 -1.57", "Al -1.87 -0.38 1.00"]}, "Bader_charges_and_volumes_in_HSE06": "F -1.00 e and 9.4 Å³", "elastic_dipole_eV": {"HSE06": [16.6, 17.9, 3.1, -0.1, -0.2, 4.8], "DD-r²SCAN": [17.3, 18.0, 3.0, -0.1, 0.0, 5.1], "r²SCAN": [16.6, 17.7, 3.0, -0.1, 0.0, 4.9]}, "relaxation_volume_Å3": {"HSE06": 7.6, "DD-r²SCAN": 7.2, "r²SCAN": 7.6}, "relaxation_volume_with_the_Fermi_level_at_the_conduction_band_Å3": {"HSE06": -0.6, "DD-r²SCAN": -0.8, "r²SCAN": -0.3}, "slopes_of_the_formation_energy": {"meV_per_%_of_biaxial_strain": {"(0 0 1)": {"HSE06": -330, "DD-r²SCAN": -339, "r²SCAN": -329}}, "meV_per_%_of_strain_under_uniaxial_stress": {"[1 0 0]": {"HSE06": -107, "DD-r²SCAN": -115, "r²SCAN": -109}, "[0 1 0]": {"HSE06": -66, "DD-r²SCAN": -65, "r²SCAN": -65}, "[1 1 0]": {"HSE06": -174, "DD-r²SCAN": -178, "r²SCAN": -175}}}}], "levels": [{"transition": "(+1/-1)", "above_the_valence_band_eV": {"HSE06": 7.54, "DD-r²SCAN": 8.9, "r²SCAN": 6.78}, "growth_of_its_distance_from_the_valence_band_meV_per_GPa": {"HSE06": 18, "DD-r²SCAN": 18, "r²SCAN": 18}, "growth_of_its_distance_from_the_conduction_band_meV_per_GPa": {"HSE06": 33, "DD-r²SCAN": 32, "r²SCAN": 31}}], "agreement_of_the_methods": "Each of the defect's volumes and slopes has 3 methods. Of the 12 that aren't close to zero, they agree on every sign, and their range is a median 5% of the largest size. They agree on the order of the charges' volumes.", "series_in_HSE06": {"hydrostatic_pressure": {"volume_change_%": [-1.5, 0.0, 1.5], "pressure_GPa": [3.99, 0.0, -3.74], "band_gap_eV": [8.369, 8.17, 7.973], "charge_+1": {"change_in_formation_energy_meV": [41, 0, -42], "the_same_at_the_conduction_band_meV": [240, 0, -239], "mean_distance_from_F_to_its_2_nearest_Al_Å": [1.926, 1.937, 1.948]}, "charge_-1": {"change_in_formation_energy_meV": [180, 0, -185], "mean_distance_from_F_to_its_2_nearest_Al_Å": [1.823, 1.823, 1.824]}, "(+1/-1)_above_the_valence_band_eV": [7.613, 7.543, 7.472]}, "biaxial_strain_on_(0 0 1)": {"strain_%": [-2.0, -1.0, 0.0, 1.0, 2.0], "stress_GPa": [-13.01, -6.29, 0.0, 5.88, 11.37], "volume_change_per_unit_strain": 1.52, "band_gap_eV": [8.594, 8.408, 8.17, 7.843, 7.519], "rise_of_the_valence_top_beyond_its_mean_slope_meV": [222, 88, 0, -2, -6], "charge_+1": {"change_in_formation_energy_meV": [129, 43, 0, 39, 72], "the_same_at_the_conduction_band_meV": [553, 281, 0, -288, -579], "mean_distance_from_F_to_its_2_nearest_Al_Å": [1.914, 1.926, 1.937, 1.949, 1.961]}, "charge_-1": {"change_in_formation_energy_meV": [380, 229, 0, -334, -678], "mean_distance_from_F_to_its_2_nearest_Al_Å": [1.832, 1.823, 1.823, 1.828, 1.835]}, "(+1/-1)_above_the_valence_band_eV": [7.669, 7.636, 7.543, 7.357, 7.168]}, "uniaxial_stress_along_[1 0 0]_unless_another_is_named": {"strain_%": [-1.0, 0.0, 1.0], "stress_GPa": [-4.3, 0.0, 4.23], "volume_change_per_unit_strain": 0.53, "band_gap_eV": [8.242, 8.17, 8.053], "rise_of_the_valence_top_beyond_its_mean_slope_meV": [40, 0, 0], "charge_+1": {"direction": ["[1 0 0]", null, "[1 1 0]"], "change_in_formation_energy_meV": [13, 0, -10], "the_same_at_the_conduction_band_meV": [85, 0, -127], "mean_distance_from_F_to_its_2_nearest_Al_Å": [1.928, 1.937, 1.929]}, "charge_-1": {"direction": ["[0 1 0]", null, "[1 1 0]"], "change_in_formation_energy_meV": [24, 0, -181], "mean_distance_from_F_to_its_2_nearest_Al_Å": [1.811, 1.823, 1.827]}, "(+1/-1)_above_the_valence_band_eV": [7.548, 7.543, 7.457]}}, "run_times": ["HSE06 relaxation and search for lower states of the perfect supercell, in the DFT code (190 atoms): 35 s on one H200.", "HSE06 relaxation and search for lower states, in the DFT code, 2 runs (190 atoms): 28 to 36 s each on one H200.", "HSE06 relaxations and searches for lower states under strain of the perfect supercell, in the DFT code (190 atoms): 43 s on one H100.", "HSE06 relaxations and searches for lower states under strain of the perfect supercell, in the DFT code, 4 runs (190 atoms): 38 to 74 s each on one H200.", "HSE06 relaxations and searches for lower states under strain, in the DFT code, 2 runs (190 atoms): 130 to 146 s each on one H200.", "DD-r²SCAN relaxation and search for lower states of the perfect supercell, in the DFT code (190 atoms): 36 s on one H200.", "DD-r²SCAN relaxation and search for lower states, in the DFT code, 2 runs (190 atoms): 44 to 50 s each on one H200.", "r²SCAN relaxation and search for lower states of the perfect supercell, in the DFT code (190 atoms): 118 s on 8 vCPUs (AMD EPYC).", "r²SCAN relaxation and search for lower states, in the DFT code, 2 runs (190 atoms): 93 to 149 s each on 8 vCPUs (AMD EPYC)."]}